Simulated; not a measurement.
{"what": "One Ar atom of 15 eV hits bare MgO(100), along the normal, as an ion from a plasma would", "aimed_at": "point 1 of an evenly scattered sequence", "series": "Other records change one of the energy, the projectile, the angle, the aim and the surface.", "method": "Born–Oppenheimer dynamics on r²SCAN forces from plane-wave PAW DFT in VASP, at a cutoff of 400 eV, with the PAW files Mg_pv, O_GW_new and Ar_GW, the Γ point, Gaussian smearing of 0.08 eV and no dipole correction. Our script moved the atoms by velocity Verlet, with a varying time step. The slab was relaxed in r²SCAN, to forces of 0.03 eV/Å, and starts at rest, with no thermal or zero-point motion. The Ar arrives as a neutral atom with 15 eV far from the surface, and stands for an ion that has been neutralised on its way in. The atoms at the slab's back are on weak springs, with friction and a mass of at least 16 daltons, so that they take up the shock as a deep solid would. Atoms over 4.7 Å to the side of the first contact have a weaker friction, which takes up what would have spread sideways, unless the projectile has touched them or they're off their sites. Spin-polarised states are tried as atoms come loose. They're also tried every 70 steps while a bond is broken. If a trial's state is lower, and the atom or group that gains the moment is loose, that gets the difference back as motion, having been pulled back by too high a state. Otherwise the difference is lost. Whatever comes clear of the slab is taken out of the cell, and its energy is corrected for the rest of its way by calculating it and the slab apart. The run ends 60 fs after the last atom had 1 eV or was on its way out, or at a limit of time or steps. It goes on for up to 510 fs after the hardest collision while a halogen, or a projectile heavier than He, is driven in and most of the energy is potential, since it may then rebound. If a bond has changed, an atom other than H is over 2 Å from its place, or the slab has gained or lost an atom, it's then relaxed with its back held, which is a sudden quench.", "surface": "The slab was cut from the bulk crystal, with 3 planes, of which the lowest is held. Its back is bare and relaxed. For this impact it was thickened by 6.2 Å of its crystal. The cell is Mg₉₆O₉₆, over 141 Å², and 10.5 Å thick. Here only 32 atoms count as its back, and the rest are free.", "known_errors": "This is one trajectory, and no yield or mean. The first collision changes smoothly with the aim and the energy, but what leaves and what damage stays can change wholly with a shift of a few tenths of an Å, as a real surface's vibrations would bring. The surface is undamaged, where one under a plasma is soon disordered. The electrons stay in their ground state, so an ion's neutralisation energy and any heating of the electrons are left out. The usual cells' sizes and frictions were tested with the learned potential NEP89 and a ZBL repulsion, on 780 impacts of Ar at 25 to 75 eV on 13 surfaces, against cells of about 800 to 1,500 atoms, which for the amorphous ones were wider but no deeper. The projectile's fate was the same in 97%, and the energy that it kept differed by a mean 0.4% of the impact's. Where either cell lost an atom off its top, both lost as many in about 70%. The counts of broken bonds differed by 28% of their mean. This sort of impact hasn't been checked against measurements.", "doubts": ["Some of these results are doubtful; see the notes after them."], "depths": "Depths count down from the host's top, which is the highest atom of its own elements in the slab at rest, outside any loose molecule, and are negative above that. Bonds are judged by distance.", "first_atoms_near_the_line_of_flight_in_r²SCAN": [{"atom": "O", "depth_Å": 0.0, "off_the_line_by_Å": 1.09, "bonded_to": "5 Mg", "its_shortest_bond_Å": 2.08, "Bader_charge_e": -1.73}, {"atom": "Mg", "depth_Å": 0.04, "off_the_line_by_Å": 1.11, "bonded_to": "5 O", "its_shortest_bond_Å": 2.06, "Bader_charge_e": 1.73}, {"atom": "Mg", "depth_Å": 2.1, "off_the_line_by_Å": 1.08, "bonded_to": "6 O", "its_shortest_bond_Å": 2.09, "Bader_charge_e": 1.73}, {"atom": "O", "depth_Å": 2.11, "off_the_line_by_Å": 1.11, "bonded_to": "6 Mg", "its_shortest_bond_Å": 2.06, "Bader_charge_e": -1.73}], "outcome_in_r²SCAN": "The Ar is reflected, and keeps 4.01 eV (26.7% of its energy). Nothing else leaves within 238 fs. No bond is left broken or new.", "the_trajectory_in_r²SCAN": {"fs": 238, "steps": 91, "the_projectile's_greatest_depth_Å": -0.85, "its_closest_approaches_Å": {"Mg": 1.78, "O": 1.93}, "what_came_clear": [{"what": "Ar", "through": "the top", "clear_after_fs": 178, "kinetic_energy_far_away_eV": 4.01, "degrees_from_the_normal": 9, "turned_by_degrees": 171, "cost_of_the_rest_of_its_way_when_taken_out_eV": 0.01}], "greatest_kinetic_energy_of_one_of_the_slab's_atoms_eV": {"Mg": {"in_the_trajectory": 3.32, "from_a_head-on_collision_of_two_free_atoms": 14.11}, "O": {"in_the_trajectory": 2.19, "from_a_head-on_collision_of_two_free_atoms": 12.25}}, "where_the_energy_is_at_the_end_eV": {"the_motion_of_all_that_left": 4.01, "the_motion_of_all_that_stayed": 4.62, "potential_energy": 4.28, "taken_up_by_friction": 2.59, "lost_by_the_total's_error": -0.51}, "some_steps": {"columns": ["fs", "the projectile's depth, Å", "its kinetic energy, eV", "its nearest atom, Å", "the slab's kinetic energy, eV", "the potential energy, eV"], "rows": [[1.3, -3.89, 15.04, "O 4.04", 0.0, -0.03], [8.9, -3.24, 15.05, "O 3.42", 0.0, -0.04], [16.6, -2.59, 14.88, "O 2.81", 0.0, 0.15], [24.3, -1.94, 13.41, "O 2.26", 0.06, 1.57], [33.2, -1.31, 6.63, "Mg 1.81", 1.65, 6.84], [35.5, -1.19, 4.49, "Mg 1.78", 2.87, 7.77], [74.7, -0.97, 0.35, "O 2.43", 3.42, 11.4], [104.7, -1.61, 1.83, "O 2.50", 6.0, 7.2], [122.7, -2.24, 3.42, "O 2.52", 7.15, 4.21], [136.8, -2.83, 4.06, "Mg 2.86", 5.17, 5.38], [151.4, -3.48, 4.08, "Mg 3.37", 4.28, 6.08], [166.0, -4.12, 4.04, "Mg 4.00", 5.09, 5.09], [207.8, null, null, null, 4.03, 5.52]]}}, "the_hardest_collision": {"about": "The step with the greatest force on the projectile, before anything had left. Its potential energy counts from the slab at rest and the projectile far away, and is a single point in each method on r²SCAN's structures.", "fs": 35.5, "depth_Å": -1.19, "nearest_atom": "Mg", "distance_Å": 1.78, "r²SCAN_force_eV_per_Å": 19.0, "the_projectile's_kinetic_energy_eV": 4.49, "potential_energy_eV": {"r²SCAN": 7.77, "r²SCAN+rVV10": 7.6, "PBEsol": 7.34, "RPBE": 8.46}, "the_methods'_spread": "1.12 eV, which is 7% of the impact's energy"}, "starting_structure": {"about": "36 atoms at and beneath the first contact, relaxed in r²SCAN. All places are in Cartesian Å, with x and y from the aim, and z from the host's top. The line of flight crosses x = y = 0 at z = 2.00.", "cell": [[11.866, 0.0, 0.0], [0.0, 11.866, 0.0], [0.0, 0.0, 24.5]], "r²SCAN_gap_on_these_k-points_eV": 4.3, "atoms": ["O 0.96 0.52 0.00", "O -2.01 0.52 0.00", "O 0.96 -2.45 0.00", "O -2.01 -2.45 0.00", "O 0.96 3.48 0.00", "O 3.92 0.52 0.00", "O -2.01 3.48 0.00", "O 3.92 -2.45 0.00", "Mg -0.54 -0.98 -0.04", "Mg -0.54 1.99 -0.04", "Mg 2.43 -0.98 -0.04", "Mg 2.43 1.99 -0.04", "Mg -3.50 -0.98 -0.04", "Mg -0.54 -3.94 -0.04", "Mg -3.50 1.99 -0.04", "Mg 2.43 -3.94 -0.04", "Mg 0.95 0.51 -2.10", "Mg -2.02 0.51 -2.10", "Mg 0.95 -2.46 -2.10", "Mg -2.02 -2.46 -2.10", "Mg 0.95 3.48 -2.10", "Mg 3.92 0.51 -2.10", "Mg -2.02 3.48 -2.10", "O -0.53 -0.97 -2.11", "O -0.53 2.00 -2.11", "O 2.44 -0.97 -2.11", "O 2.44 2.00 -2.11", "O -3.50 -0.97 -2.11", "O -0.53 -3.94 -2.11", "O -3.50 2.00 -2.11", "O 0.96 0.52 -4.19", "Mg -0.53 -0.97 -4.20", "O -2.01 0.52 -4.19", "Mg -0.53 1.99 -4.20", "O 0.96 -2.45 -4.19", "Mg 2.43 -0.97 -4.20"]}, "notes_on_the_results": {"doubts": ["The total energy rose by up to 0.59 eV (4% of the impact's energy)."]}, "run_times": ["r²SCAN relaxation in VASP (192 atoms): 1,976 s on 32 vCPUs (AMD EPYC).", "single points of a free atom or molecule in VASP, in several spin states (r²SCAN) (1 atoms): 32 s on 16 vCPUs (AMD EPYC).", "a leg of a r²SCAN trajectory in VASP, 2 runs (193 atoms): 3,140 to 7,318 s each on 32 vCPUs (AMD EPYC).", "single points in VASP (r²SCAN, r²SCAN+rVV10, PBEsol, RPBE), 2 runs (192 to 193 atoms): 465 to 692 s each on 32 vCPUs (AMD EPYC, Intel Xeon).", "single points of a free atom or molecule in VASP, in several spin states (r²SCAN, r²SCAN+rVV10, PBEsol, RPBE) (1 atoms): 54 s on 16 vCPUs (AMD EPYC).", "r²SCAN single point in VASP, with Bader's charges by critic2 (192 atoms): 339 s on 32 vCPUs (AMD EPYC)."]}